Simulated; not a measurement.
{"material": "R3m NiS(02-21) on F-43m LiAlGe(110)", "family": "metals on semiconductors and insulators", "design": {"substrate": "LiAlGe", "film": "NiS", "fit": 1}, "method": "One abrupt interface between two stoichiometric slabs in vacuum, at 0 K, with the film strained to the substrate. Indices are on the axes of each space group's standard setting. Each crystal was relaxed beforehand in r²SCAN+rVV10 in VASP. The learned potential PET-MAD ranked its faces and endings, and with D3 chose the arrangement, and but for magnetic metals and some other magnets set the film's thinning and inner displacements and each slab's far face, which DFT holds as they are. r²SCAN+rVV10 in our DFT code (PAW, 480 eV, dipole correction) relaxed up to 6 Å on each side of the interface, and the same atoms of each slab alone, for up to three pairs of endings. The values are those of the pair with the highest work of separation less the cost of its two cuts, which is the potential's less what the bare slabs gain in DFT. Band edges are those of the unstrained bulk crystals in HSE06, plus any spin–orbit shift from r²SCAN in VASP, lined up by the atoms' potentials in each slab's middle, and followed to the interface along any field there.", "check_against_measurements": {"summary": "The barriers were compared with published measurements on 249 pairs, whatever face was measured and with a pair's two barriers related by its measured gap, and were 0.45 eV off for electrons and 0.53 for holes (root mean square), with the largest misses on wide gaps. Their differences between two substrates under one metal beat predicting none, though for electrons only narrowly without the gaps of over 5 eV, but those between two metals on one substrate didn't: they were 0.44 eV off against 0.38, though 70% of those measured at 0.2 eV or more had the right sign. The works were compared with those of 62 pairs, mostly from liquid drops on ceramics or glass and then raised by 28% (the median by which the solid metals' calculated surface energies exceed their liquids' measured surface tensions), and were 0.76 J/m² too high on average, most of all on nitrides, SiC and diamond, and their differences were worse than predicting none (1.04 against 0.54 J/m²). The dipole is unchecked. Where two metals' barriers were calculated to differ by 0.65 eV or more, the measured difference was typically a third of that, so a ranking of metals is the calculation's, and may not hold in real contacts. The 25 electron barriers that were calculated at 0.6 eV or less, with 1.5 eV or more for holes, were 0.5 eV too low on average. About a fifth of the library was added after this comparison: most of its magnets, ordered alloys and semimetals, every crystal of over 24 atoms, and those with Pr, Nd or a noble gas. Eleven electron barriers with those metals, seven of them Cr's, were then 0.77 eV off, or 0.43 without Cr on BN, which was 2.2 eV too low. Three more were stopped unfinished.", "properties": {"electron barrier": {"bar": "missed, with an error in a change of substrate of 0.63 eV, against a bar of 0.40 and 1.31 for predicting no change", "least_change_taken_as_resolved": "0.65 eV"}, "hole barrier": {"bar": "missed, with an error in a change of substrate of 0.80 eV, against a bar of 0.40 and 1.71 for predicting no change", "least_change_taken_as_resolved": "0.8 eV"}}, "failed": {"a barrier's change between two metals on one substrate": "an error of 0.44 eV, against a bar of 0.40 and 0.38 for predicting no change", "work of separation": "an error in a change of 1.04 J/m², against a bar of 0.45 and 0.54 for predicting no change"}}, "known_limit": "Against measurements of liquid metals on crystals with a gap, this method's works of separation did worse than predicting no change. They are those of ideal, clean faces, and can be many times the measured ones, above all on diamond, SiC and nitrides. Our DFT code often warns that a k-mesh, which is shifted off Γ, lacks the crystal's symmetry. For 107 bulk crystals with that warning, the HSE06 gaps were within 0.1 eV of VASP's. Its effect on the slabs is untested.", "warnings": ["Nothing tests how far the two crystals would react in time, or whether this interface could be grown. Other faces, endings or oxygen contents can give very different values."], "caution": "Some of these results are doubtful; see the notes after them.", "substrate": {"formula": "LiAlGe", "space_group": "F-43m", "lattice_lengths_A": [5.951, 5.951, 5.951], "face": "(110)", "cells_in_the_ending": 1, "outer_planes_before_relaxing": "LiAlGe, LiAlGe at 2.1 Å", "on_the_relaxed_bare_face": "each element's outermost atom lies at a depth of 0.0 Å for Li, 0.2 Å for Ge and 0.8 Å for Al", "hse06_gap_eV": 0.32, "r2scan_rvv10_gap_without_spin_orbit_coupling_eV": 0.25, "spin_orbit_coupling_included": true, "bare_ionisation_energy_eV": 3.89, "bare_electron_affinity_eV": 3.56}, "film": {"formula": "NiS", "space_group": "R3m", "lattice_lengths_A": [9.471, 9.471, 3.118], "face": "(02-21)", "cells_in_the_ending": 1, "outer_planes_before_relaxing": "Ni, S₂ at 0.9 Å, Ni₂ at 1.2 Å, S at 1.7 Å", "on_the_relaxed_bare_face": "each element's outermost atom lies at a depth of 0.0 Å for S and 0.7 Å for Ni", "note": "The lattice lengths are the unstrained crystal's, and the bare levels the strained film's.", "bare_work_function_eV": 5.39}, "fit": "3 cells of NiS(02-21) on 4 of LiAlGe(110), with [10-1-2] along [001], in 100.2 Å² and 222 atoms; the film is strained by +2.6% and +0.0% in the plane and −0.8% along its normal", "values": {"electron_barrier_eV": 0.31, "hole_barrier_eV": 0.02, "work_of_separation_J_per_m2": 1.46, "shortest_distance_across_A": 2.28, "interface_dipole_eV": 1.52}, "standard_errors": {"electron_barrier_eV": 0.2, "hole_barrier_eV": 0.2, "interface_dipole_eV": 0.2}, "definitions": {"electron_barrier_eV": "The substrate's conduction edge less the Fermi level.", "hole_barrier_eV": "The Fermi level less the substrate's valence edge.", "work_of_separation_J_per_m2": "The energy to part the interface into two relaxed slabs, with the film still strained.", "shortest_distance_across_A": "The shortest distance between an atom of the substrate and one of the film.", "interface_dipole_eV": "How far joining raises the film's levels against the substrate's, from where a common vacuum level puts them.", "standard_errors": "Rough allowances for tied endings, a field in a slab, charge in r²SCAN's bands or a semimetal's gap on the k-mesh. They aren't statistical, and leave out the method's own error."}, "search": ["the learned potential PET-MAD, with D3's dispersion, relaxed 32 placings, and has a work of separation of 1.49 J/m² for this one", "LiAlGe ends, before relaxing and in one cell of its face, in LiAlGe, LiAlGe at 2.1 Å", "NiS ends, before relaxing and in one cell of its face, in Ni, S₂ at 0.9 Å, Ni₂ at 1.2 Å, S at 1.7 Å"], "other_endings": [], "bonding": "shortest distance across 2.28 Å (S–Al, the film's atom first); contacts within 1.17 times their covalent radii and 0.7 Å of both atoms' shortest: S–Al 3.0 per nm² at 2.28–2.41 Å, Ni–Ge 4.0 per nm² at 2.40–2.50 Å, S–Ge 1.0 per nm² at 2.43 Å, Ni–Li 4.0 per nm² at 2.44–2.57 Å, Ni–Al 4.0 per nm² at 2.49–2.77 Å, S–Li 5.0 per nm² at 2.49–2.64 Å", "structure": {"cell_A": [[0.0, 5.951, 0.0], [-16.833, 0.0, 0.0], [0.0, 0.0, 48.0]], "symbols": "Li Al Ge Li Al Ge Li Al Ge Li Al Ge Li Al Ge Li Al Ge Li Al Ge Li Al Ge Li Al Ge Li Al Ge Li Al Ge Li Al Ge Li Al Ge Li Al Ge Li Al Ge Li Al Ge Li Al Ge Li Al Ge Li Al Ge Li Al Ge Li Al Ge Li Al Ge Li Al Ge Li Al Ge Li Al Ge Li Al Ge Li Al Ge Li Al Ge Li Al Ge Li Al Ge Li Al Ge Li Al Ge Li Al Ge Li Al Ge Li Al Ge Li Al Ge Li Al Ge Li Al Ge Li Al Ge Li Al Ge Li Al Ge Li Al Ge Li Al Ge Li Al Ge S Ni Ni S S Ni S Ni Ni S S Ni S Ni Ni S S Ni S Ni Ni S S Ni S Ni Ni S S Ni S Ni Ni S S Ni S Ni Ni S S Ni S Ni Ni S S Ni S Ni Ni S S Ni S Ni Ni S S Ni S Ni Ni S S Ni S Ni Ni S S Ni S Ni Ni S S Ni S Ni Ni S S Ni S Ni Ni S S Ni", "substrate_atoms": 132, "positions_from_the_learned_potential_A": [[-12.63, 5.79, 6.99], [-12.63, 2.59, 7.77], [-10.52, 1.44, 7.21], [-10.52, 3.01, 9.46], [-10.52, 0.06, 9.36], [-12.62, 4.51, 9.4], [-12.62, 5.95, 11.53], [-12.62, 2.97, 11.52], [-10.52, 1.48, 11.54], [-10.52, 2.98, 13.63], [-10.52, 0.0, 13.63], [-12.62, 4.46, 13.63], [-12.62, 5.95, 15.73], [-12.62, 2.98, 15.73], [-10.52, 1.49, 15.73], [-10.52, 2.98, 17.83], [-10.52, 0.0, 17.83], [-12.62, 4.46, 17.83], [-12.62, 0.0, 19.94], [-12.62, 2.98, 19.94], [-10.52, 1.49, 19.94], [-10.52, 2.98, 22.04], [-10.52, 5.95, 22.04], [-12.62, 4.46, 22.04], [-12.62, 5.91, 24.17], [-12.63, 2.95, 24.16], [-10.53, 1.47, 24.13], [-10.52, 3.02, 26.15], [-10.54, 5.92, 26.25], [-12.62, 4.39, 26.31], [-12.86, 5.66, 28.66], [-12.83, 2.75, 28.43], [-10.6, 1.55, 28.23], [-8.42, 5.79, 6.99], [-8.42, 2.59, 7.77], [-6.31, 1.44, 7.21], [-6.31, 3.01, 9.46], [-6.31, 0.06, 9.36], [-8.42, 4.51, 9.4], [-8.42, 5.95, 11.53], [-8.42, 2.97, 11.52], [-6.31, 1.48, 11.54], [-6.31, 2.98, 13.63], [-6.31, 0.0, 13.63], [-8.42, 4.46, 13.63], [-8.42, 5.95, 15.73], [-8.42, 2.98, 15.73], [-6.31, 1.49, 15.73], [-6.31, 2.98, 17.83], [-6.31, 0.0, 17.83], [-8.42, 4.46, 17.83], [-8.42, 0.0, 19.94], [-8.42, 2.98, 19.94], [-6.31, 1.49, 19.94], [-6.31, 2.98, 22.04], [-6.31, 5.95, 22.04], [-8.42, 4.46, 22.04], [-8.41, 0.01, 24.13], [-8.42, 2.97, 24.14], [-6.31, 1.5, 24.15], [-6.27, 3.05, 26.21], [-6.29, 0.0, 26.26], [-8.42, 4.49, 26.18], [-8.29, 5.75, 28.44], [-8.38, 2.8, 28.05], [-6.28, 1.52, 28.24], [-4.21, 5.79, 6.99], [-4.21, 2.59, 7.77], [-2.1, 1.44, 7.21], [-2.1, 3.01, 9.46], [-2.1, 0.06, 9.36], [-4.21, 4.51, 9.4], [-4.21, 5.95, 11.53], [-4.21, 2.97, 11.52], [-2.1, 1.48, 11.54], [-2.1, 2.98, 13.63], [-2.1, 0.0, 13.63], [-4.21, 4.46, 13.63], [-4.21, 5.95, 15.73], [-4.21, 2.98, 15.73], [-2.1, 1.49, 15.73], [-2.1, 2.98, 17.83], [-2.1, 0.0, 17.83], [-4.21, 4.46, 17.83], [-4.21, 0.0, 19.94], [-4.21, 2.98, 19.94], [-2.1, 1.49, 19.94], [-2.1, 2.98, 22.04], [-2.1, 5.95, 22.04], [-4.21, 4.46, 22.04], [-4.2, 0.03, 24.14], [-4.19, 3.0, 24.16], [-2.1, 1.49, 24.14], [-2.12, 3.08, 26.21], [-2.07, 0.08, 26.3], [-4.18, 4.55, 26.23], [-4.1, 0.11, 28.44], [-4.23, 3.06, 28.3], [-2.08, 1.74, 28.32], [-0.0, 5.79, 6.99], [-0.0, 2.59, 7.77], [-14.73, 1.44, 7.21], [-14.73, 3.01, 9.46], [-14.73, 0.06, 9.36], [-16.83, 4.51, 9.4], [-16.83, 5.95, 11.53], [-16.83, 2.97, 11.52], [-14.73, 1.48, 11.54], [-14.73, 2.98, 13.63], [-14.73, 0.0, 13.63], [0.0, 4.46, 13.63], [0.0, 5.95, 15.73], [0.0, 2.98, 15.73], [-14.73, 1.49, 15.73], [-14.73, 2.98, 17.83], [-14.73, 0.0, 17.83], [0.0, 4.46, 17.83], [0.0, 0.0, 19.94], [0.0, 2.98, 19.94], [-14.73, 1.49, 19.94], [-14.73, 2.98, 22.04], [-14.73, 5.95, 22.04], [0.0, 4.46, 22.04], [-0.02, 5.95, 24.14], [-0.02, 2.97, 24.14], [-14.73, 1.47, 24.12], [-14.73, 2.93, 26.2], [-14.73, 5.82, 26.14], [-0.01, 4.46, 26.2], [-0.26, 5.78, 28.53], [-16.71, 2.92, 28.25], [-14.87, 1.29, 28.12], [-11.07, 3.25, 41.01], [-11.63, 5.21, 40.37], [-13.1, 3.13, 40.38], [-9.61, 0.17, 40.46], [-13.29, 0.92, 40.45], [-9.71, 2.28, 39.58], [-12.51, 4.26, 38.6], [-13.18, 0.39, 38.26], [-9.08, 0.24, 38.26], [-11.11, 1.31, 37.93], [-9.25, 3.93, 37.93], [-11.24, 3.37, 37.02], [-8.37, 1.34, 36.28], [-9.09, 3.4, 35.76], [-10.55, 1.32, 35.76], [-12.62, 2.36, 35.47], [-10.75, 5.01, 35.47], [-12.74, 4.44, 34.61], [-9.85, 2.42, 33.87], [-10.55, 4.47, 33.32], [-12.04, 2.42, 33.33], [-8.53, 5.36, 33.02], [-12.12, 0.14, 33.12], [-8.49, 1.48, 32.54], [-11.27, 3.32, 31.37], [-11.9, 5.39, 31.05], [-7.97, 5.59, 30.93], [-10.07, 0.15, 30.08], [-7.87, 3.56, 30.13], [-9.56, 2.21, 30.4], [-5.46, 5.23, 41.01], [-6.02, 1.24, 40.37], [-7.49, 5.11, 40.38], [-4.0, 2.15, 40.46], [-7.68, 2.91, 40.45], [-4.09, 4.27, 39.58], [-6.9, 0.3, 38.6], [-7.57, 2.37, 38.26], [-3.47, 2.23, 38.26], [-5.5, 3.29, 37.93], [-3.64, 5.91, 37.93], [-5.63, 5.35, 37.02], [-2.76, 3.32, 36.28], [-3.47, 5.38, 35.76], [-4.93, 3.31, 35.76], [-7.01, 4.34, 35.47], [-5.14, 1.05, 35.47], [-7.15, 0.45, 34.61], [-4.27, 4.33, 33.8], [-4.98, 0.5, 33.32], [-6.47, 4.4, 33.3], [-2.84, 1.18, 32.89], [-6.54, 2.2, 32.9], [-2.98, 3.27, 32.28], [-5.77, 5.66, 31.33], [-6.49, 1.75, 30.69], [-2.36, 1.17, 30.65], [-4.35, 2.6, 30.61], [-2.08, 5.02, 29.87], [-4.06, 4.72, 30.47], [-16.68, 1.27, 41.01], [-0.41, 3.22, 40.37], [-1.88, 1.15, 40.38], [-15.22, 4.13, 40.46], [-2.07, 4.89, 40.45], [-15.32, 0.3, 39.58], [-1.29, 2.28, 38.6], [-1.96, 4.36, 38.26], [-14.69, 4.21, 38.26], [-16.72, 5.28, 37.93], [-14.87, 1.95, 37.93], [-0.02, 1.38, 37.02], [-13.98, 5.31, 36.28], [-14.7, 1.41, 35.76], [-16.16, 5.29, 35.76], [-1.4, 0.37, 35.47], [-16.36, 3.03, 35.47], [-1.51, 2.43, 34.56], [-15.44, 0.44, 33.8], [-16.2, 2.48, 33.27], [-0.8, 0.33, 33.31], [-14.13, 3.44, 32.92], [-1.02, 4.02, 32.93], [-14.03, 5.56, 32.3], [-0.14, 1.29, 31.31], [-0.8, 3.37, 30.82], [-13.4, 3.32, 30.75], [-15.62, 4.07, 29.97], [-13.48, 1.04, 30.64], [-15.37, 0.26, 30.21]], "relaxed_positions_A": [[-12.63, 5.79, 6.99], [-12.63, 2.59, 7.77], [-10.52, 1.44, 7.21], [-10.52, 3.01, 9.46], [-10.52, 0.06, 9.36], [-12.62, 4.51, 9.4], [-12.62, 5.95, 11.53], [-12.62, 2.97, 11.52], [-10.52, 1.48, 11.54], [-10.52, 2.98, 13.63], [-10.52, 0.0, 13.63], [-12.62, 4.46, 13.63], [-12.62, 5.95, 15.73], [-12.62, 2.98, 15.73], [-10.52, 1.49, 15.73], [-10.52, 2.98, 17.83], [-10.52, 0.0, 17.83], [-12.62, 4.46, 17.83], [-12.62, 0.0, 19.94], [-12.62, 2.98, 19.94], [-10.52, 1.49, 19.94], [-10.52, 2.98, 22.04], [-10.52, 5.95, 22.04], [-12.62, 4.46, 22.04], [-12.62, 5.92, 24.17], [-12.63, 2.95, 24.16], [-10.53, 1.47, 24.14], [-10.51, 3.03, 26.13], [-10.54, 5.93, 26.25], [-12.62, 4.4, 26.32], [-12.84, 5.7, 28.65], [-12.82, 2.81, 28.44], [-10.6, 1.57, 28.24], [-8.42, 5.79, 6.99], [-8.42, 2.59, 7.77], [-6.31, 1.44, 7.21], [-6.31, 3.01, 9.46], [-6.31, 0.06, 9.36], [-8.42, 4.51, 9.4], [-8.42, 5.95, 11.53], [-8.42, 2.97, 11.52], [-6.31, 1.48, 11.54], [-6.31, 2.98, 13.63], [-6.31, 0.0, 13.63], [-8.42, 4.46, 13.63], [-8.42, 5.95, 15.73], [-8.42, 2.98, 15.73], [-6.31, 1.49, 15.73], [-6.31, 2.98, 17.83], [-6.31, 0.0, 17.83], [-8.42, 4.46, 17.83], [-8.42, 0.0, 19.94], [-8.42, 2.98, 19.94], [-6.31, 1.49, 19.94], [-6.31, 2.98, 22.04], [-6.31, 5.95, 22.04], [-8.42, 4.46, 22.04], [-8.41, 0.02, 24.13], [-8.41, 2.97, 24.13], [-6.31, 1.5, 24.16], [-6.27, 3.04, 26.23], [-6.3, -0.02, 26.26], [-8.43, 4.49, 26.2], [-8.33, 5.78, 28.43], [-8.38, 2.82, 28.09], [-6.31, 1.48, 28.27], [-4.21, 5.79, 6.99], [-4.21, 2.59, 7.77], [-2.1, 1.44, 7.21], [-2.1, 3.01, 9.46], [-2.1, 0.06, 9.36], [-4.21, 4.51, 9.4], [-4.21, 5.95, 11.53], [-4.21, 2.97, 11.52], [-2.1, 1.48, 11.54], [-2.1, 2.98, 13.63], [-2.1, 0.0, 13.63], [-4.21, 4.46, 13.63], [-4.21, 5.95, 15.73], [-4.21, 2.98, 15.73], [-2.1, 1.49, 15.73], [-2.1, 2.98, 17.83], [-2.1, 0.0, 17.83], [-4.21, 4.46, 17.83], [-4.21, 0.0, 19.94], [-4.21, 2.98, 19.94], [-2.1, 1.49, 19.94], [-2.1, 2.98, 22.04], [-2.1, 5.95, 22.04], [-4.21, 4.46, 22.04], [-4.2, 0.03, 24.14], [-4.2, 3.0, 24.17], [-2.11, 1.5, 24.16], [-2.12, 3.08, 26.2], [-2.07, 0.09, 26.33], [-4.18, 4.55, 26.25], [-4.07, 0.1, 28.52], [-4.25, 3.02, 28.3], [-2.05, 1.78, 28.38], [-0.0, 5.79, 6.99], [-0.0, 2.59, 7.77], [-14.73, 1.44, 7.21], [-14.73, 3.01, 9.46], [-14.73, 0.06, 9.36], [-16.83, 4.51, 9.4], [-16.83, 5.95, 11.53], [-16.83, 2.97, 11.52], [-14.73, 1.48, 11.54], [-14.73, 2.98, 13.63], [-14.73, 0.0, 13.63], [0.0, 4.46, 13.63], [0.0, 5.95, 15.73], [0.0, 2.98, 15.73], [-14.73, 1.49, 15.73], [-14.73, 2.98, 17.83], [-14.73, 0.0, 17.83], [0.0, 4.46, 17.83], [0.0, 0.0, 19.94], [0.0, 2.98, 19.94], [-14.73, 1.49, 19.94], [-14.73, 2.98, 22.04], [-14.73, 5.95, 22.04], [0.0, 4.46, 22.04], [-0.02, 5.96, 24.14], [-0.02, 2.97, 24.15], [-14.73, 1.47, 24.13], [-14.72, 2.95, 26.21], [-14.72, 5.83, 26.17], [-0.01, 4.48, 26.23], [-0.41, 5.74, 28.71], [-16.68, 2.95, 28.26], [-14.86, 1.31, 28.16], [-11.01, 3.25, 41.07], [-11.57, 5.21, 40.44], [-13.04, 3.13, 40.44], [-9.55, 0.17, 40.52], [-13.22, 0.93, 40.51], [-9.64, 2.29, 39.64], [-12.44, 4.27, 38.66], [-13.12, 0.39, 38.32], [-9.01, 0.25, 38.32], [-11.04, 1.31, 37.99], [-9.19, 3.93, 37.99], [-11.17, 3.37, 37.08], [-8.31, 1.34, 36.34], [-9.02, 3.4, 35.82], [-10.48, 1.32, 35.82], [-12.56, 2.36, 35.53], [-10.69, 5.01, 35.53], [-12.68, 4.45, 34.67], [-9.8, 2.43, 33.88], [-10.5, 4.48, 33.38], [-11.99, 2.43, 33.37], [-8.46, 5.35, 33.07], [-12.09, 0.15, 33.17], [-8.51, 1.49, 32.49], [-11.31, 3.37, 31.42], [-11.95, 5.43, 31.05], [-7.98, 5.58, 30.93], [-10.08, 0.2, 30.18], [-7.91, 3.52, 30.21], [-9.66, 2.29, 30.44], [-5.39, 5.23, 41.07], [-5.95, 1.24, 40.44], [-7.43, 5.11, 40.44], [-3.94, 2.15, 40.52], [-7.61, 2.91, 40.51], [-4.03, 4.27, 39.64], [-6.83, 0.3, 38.66], [-7.51, 2.38, 38.32], [-3.4, 2.23, 38.32], [-5.43, 3.3, 37.99], [-3.58, 5.92, 37.99], [-5.56, 5.35, 37.08], [-2.7, 3.32, 36.34], [-3.41, 5.38, 35.82], [-4.87, 3.31, 35.82], [-6.95, 4.34, 35.53], [-5.08, 1.05, 35.53], [-7.1, 0.46, 34.65], [-4.2, 4.38, 33.8], [-4.95, 0.51, 33.34], [-6.41, 4.39, 33.36], [-2.82, 1.34, 33.01], [-6.53, 2.18, 32.97], [-2.92, 3.39, 32.17], [-5.8, 5.63, 31.32], [-6.52, 1.72, 30.75], [-2.26, 1.29, 30.79], [-4.36, 2.44, 30.63], [-2.31, 5.08, 30.24], [-4.31, 4.51, 30.4], [-16.62, 1.27, 41.07], [-0.34, 3.23, 40.44], [-1.82, 1.15, 40.44], [-15.16, 4.13, 40.52], [-2.0, 4.89, 40.51], [-15.25, 0.3, 39.64], [-1.22, 2.28, 38.66], [-1.9, 4.36, 38.32], [-14.62, 4.21, 38.32], [-16.65, 5.28, 37.99], [-14.8, 1.95, 37.99], [0.05, 1.39, 37.08], [-13.92, 5.31, 36.34], [-14.63, 1.41, 35.82], [-16.09, 5.29, 35.82], [-1.34, 0.37, 35.53], [-16.3, 3.03, 35.53], [-1.46, 2.44, 34.64], [-15.39, 0.43, 33.84], [-16.17, 2.47, 33.32], [-0.76, 0.36, 33.35], [-14.12, 3.46, 32.98], [-0.97, 4.05, 32.99], [-14.03, 5.56, 32.31], [-0.08, 1.37, 31.37], [-0.79, 3.4, 30.83], [-13.44, 3.36, 30.79], [-15.65, 4.11, 30.02], [-13.52, 1.08, 30.69], [-15.38, 0.28, 30.26]], "largest_force_eV_per_A": 0.06}, "notes_on_the_results": {"warnings": ["The Fermi level has reached r²SCAN's own valence band, whose carriers hold it back, so the barriers are less sure. The edges are read just behind the relaxed atoms.", "Alone, the slab of NiS has rearranged, moving an atom of Ni by 1.3 Å. Its bare levels are that slab's, and the work is measured against it."]}, "run_times": ["structure search with the learned potential PET-MAD and D3 (222 atoms): 462 s on 16 vCPUs (AMD EPYC).", "r²SCAN+rVV10 potentials and edges of a bulk crystal in our DFT code (3 atoms): 5 s on 16 vCPUs (AMD EPYC).", "HSE06 band edges of a bulk crystal in our DFT code (3 atoms): 5 s on 16 vCPUs (AMD EPYC).", "r²SCAN+rVV10 relaxation of a slab in our DFT code, 3 runs (90 to 222 atoms): 257 to 2,332 s each on 16 vCPUs (Intel Xeon).", "r²SCAN+rVV10 single point of a slab in our DFT code (222 atoms): 218 s on 60 vCPUs (Intel Xeon).", "r²SCAN+rVV10 single point of a slab in our DFT code, 2 runs (90 to 132 atoms): 125 to 215 s each on 16 vCPUs (Intel Xeon)."]}